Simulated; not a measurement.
{"material": "C2/c Ta₂O₅(111) on P-3m1 Ho₂O₂Se(0001)", "family": "junctions of semiconductors and insulators", "design": {"substrate": "Ho2O2Se", "film": "Ta2O5", "fit": 1}, "method": "One abrupt interface between two stoichiometric slabs in vacuum, at 0 K, with the film strained to the substrate. Indices are on the axes of each space group's standard setting. Each crystal was relaxed beforehand in r²SCAN+rVV10 in VASP. The learned potential PET-MAD ranked its faces and endings, and with D3 chose the arrangement, and but for magnetic metals and some other magnets set the film's thinning and inner displacements and each slab's far face, which DFT holds as they are. r²SCAN+rVV10 in our DFT code (PAW, 480 eV, dipole correction) relaxed up to 6 Å on each side of the interface, and the same atoms of each slab alone, for up to three pairs of endings. The values are those of the pair with the highest work of separation less the cost of its two cuts, which is the potential's less what the bare slabs gain in DFT. Band edges are those of the unstrained bulk crystals in HSE06, plus any spin–orbit shift from r²SCAN in VASP, lined up by the atoms' potentials in each slab's middle, and followed to the interface along any field there.", "check_against_measurements": {"summary": "The valence offsets were compared with published measurements on 103 pairs, whatever face was measured, and the conduction offsets on 40, many of them derived from measured gaps. They were 0.91 and 0.93 eV off (root mean square). Half of the valence offsets were within 0.38 eV, but 19 missed by over 1 eV, and the worst by 3.9 eV. Sorted afterwards, those with a face that is said to be made neutral by a partly filled plane, or with a warning of a field, did no better than predicting no change, and those with a gap of over 6 eV were about 1.2 eV off. The work and the dipole are unchecked. About a fifth of the library was added after this comparison: most of its magnets, ordered alloys and semimetals, every crystal of over 24 atoms, and those with Pr, Nd or a noble gas.", "properties": {"valence offset": {"bar": "missed, with a mean error in a change of 0.92 eV, against a bar of 0.35 and 1.76 for predicting no change", "least_change_taken_as_resolved": "0.95 eV"}, "conduction offset": {"bar": "missed, with a mean error in a change of 0.70 eV, against a bar of 0.35 and 1.42 for predicting no change", "least_change_taken_as_resolved": "0.95 eV"}}}, "known_limit": "Where our DFT code holds a lanthanide's 4f shell in the core, it uses pslibrary's PAW files with an added f projector. That projector was set by agreement with VASP, so a repeat in VASP isn't wholly independent. Our DFT code often warns that a k-mesh, which is shifted off Γ, lacks the crystal's symmetry. For 107 bulk crystals with that warning, the HSE06 gaps were within 0.1 eV of VASP's. Its effect on the slabs is untested.", "warnings": ["The 4f electrons of Ho are held in the core, as for a trivalent atom, by pslibrary's PAW files with an added f projector that was set by agreement with VASP.", "This is the B form of Ta₂O₅, which is made under pressure, and not the form of usual films.", "Nothing tests how far the two crystals would react in time, or whether this interface could be grown. Other faces, endings or oxygen contents can give very different values."], "substrate": {"formula": "Ho2O2Se", "space_group": "P-3m1", "lattice_lengths_A": [3.79, 3.79, 6.744], "face": "(0001)", "cells_in_the_ending": 1, "outer_planes_before_relaxing": "O, Ho at 0.6 Å, Se at 2.5 Å", "on_the_relaxed_bare_face": "each element's outermost atom lies at a depth of 0.0 Å for O, 0.6 Å for Ho and 2.5 Å for Se", "hse06_gap_eV": 2.96, "r2scan_rvv10_gap_without_spin_orbit_coupling_eV": 2.48, "spin_orbit_coupling_included": true, "bare_ionisation_energy_eV": 4.87, "bare_electron_affinity_eV": 1.91}, "film": {"formula": "Ta2O5", "space_group": "C2/c", "lattice_lengths_A": [12.798, 4.838, 5.511], "face": "(111)", "cells_in_the_ending": 1, "outer_planes_before_relaxing": "O₂, Ta₂O₂ at 0.8 Å, O₂ at 1.3 Å, Ta₂O₂ at 1.9 Å", "on_the_relaxed_bare_face": "each element's outermost atom lies at a depth of 0.0 Å for O and 0.9 Å for Ta", "note": "The lattice lengths are the unstrained crystal's, and the bare levels the strained film's.", "hse06_gap_eV": 4.69, "r2scan_rvv10_gap_without_spin_orbit_coupling_eV": 3.68, "spin_orbit_coupling_included": true, "bare_ionisation_energy_eV": 8.4, "bare_electron_affinity_eV": 3.71}, "fit": "1 cell of Ta₂O₅(111) on 4 of Ho₂O₂Se(0001), with [1-10] along [1-100], in 49.8 Å² and 144 atoms; the film is strained by +4.5% and −5.0% in the plane and +0.5% along its normal", "values": {"valence_offset_eV": -2.78, "conduction_offset_eV": -1.06, "work_of_separation_J_per_m2": 1.9, "shortest_distance_across_A": 2.01, "interface_dipole_eV": 0.74, "alignment": "staggered (type II), with the lower conduction edge in Ta₂O₅ and the higher valence edge in Ho₂O₂Se"}, "standard_errors": {}, "definitions": {"valence_offset_eV": "The film's valence edge less the substrate's.", "conduction_offset_eV": "The film's conduction edge less the substrate's.", "work_of_separation_J_per_m2": "The energy to part the interface into two relaxed slabs, with the film still strained.", "shortest_distance_across_A": "The shortest distance between an atom of the substrate and one of the film.", "interface_dipole_eV": "How far joining raises the film's levels against the substrate's, from where a common vacuum level puts them."}, "search": ["the learned potential PET-MAD, with D3's dispersion, relaxed 32 placings, and has a work of separation of 1.84 J/m² for this one", "Ho₂O₂Se ends, before relaxing and in one cell of its face, in O, Ho at 0.6 Å, Se at 2.5 Å", "Ta₂O₅ ends, before relaxing and in one cell of its face, in O₂, Ta₂O₂ at 0.8 Å, O₂ at 1.3 Å, Ta₂O₂ at 1.9 Å", "the potential has no spin, and was given Y in place of Ho"], "other_endings": [], "bonding": "shortest distance across 2.01 Å (Ta–O, the film's atom first); contacts within 1.17 times their covalent radii and 0.7 Å of both atoms' shortest: Ta–O 4.0 per nm² at 2.01–2.09 Å, O–Ho 8.0 per nm² at 2.26–2.62 Å", "structure": {"cell_A": [[0.0, 6.564, 0.0], [-7.579, 0.0, 0.0], [0.0, 0.0, 53.76]], "symbols": "O Ho Se Ho O O Ho Se Ho O O Ho Se Ho O O Ho Se Ho O O Ho Se Ho O O Ho Se Ho O O Ho Se Ho O O Ho Se Ho O O Ho Se Ho O O Ho Se Ho O O Ho Se Ho O O Ho Se Ho O O O O Ta O Ta O O Ta O Ta O O O O O O Ta O Ta O O Ta O Ta O O O O O O Ta O Ta O O Ta O Ta O O O O O O Ta O Ta O O Ta O Ta O O O O O O Ta O Ta O O Ta O Ta O O O O O O Ta O Ta O O Ta O Ta O O O", "substrate_atoms": 60, "positions_from_the_learned_potential_A": [[-3.79, 2.19, 7.03], [-1.9, 1.09, 7.61], [-3.79, 0.0, 9.61], [-3.79, 2.19, 11.61], [-1.89, 1.09, 12.19], [-3.79, 2.19, 13.88], [-1.89, 1.09, 14.44], [-3.79, -0.0, 16.41], [-3.79, 2.19, 18.37], [-1.89, 1.09, 18.93], [-3.79, 2.19, 20.62], [-1.89, 1.1, 21.23], [-3.78, 6.55, 23.23], [-3.79, 2.22, 25.09], [-1.85, 1.21, 25.78], [-5.68, 5.47, 7.03], [-3.79, 4.37, 7.61], [-5.69, 3.28, 9.61], [-5.69, 5.47, 11.61], [-3.79, 4.38, 12.19], [-5.68, 5.47, 13.88], [-3.79, 4.38, 14.44], [-5.68, 3.28, 16.41], [-5.68, 5.47, 18.37], [-3.79, 4.38, 18.93], [-5.68, 5.47, 20.62], [-3.79, 4.38, 21.21], [-5.7, 3.28, 23.16], [-5.65, 5.4, 25.23], [-3.76, 4.3, 25.61], [-0.0, 2.19, 7.03], [-5.69, 1.09, 7.61], [-0.0, 0.0, 9.61], [-0.0, 2.19, 11.61], [-5.68, 1.09, 12.19], [-0.0, 2.19, 13.88], [-5.68, 1.09, 14.44], [0.0, 0.0, 16.41], [-0.0, 2.19, 18.37], [-5.68, 1.09, 18.93], [-0.0, 2.19, 20.62], [-5.69, 1.09, 21.22], [-0.02, 6.56, 23.23], [-0.04, 2.28, 25.16], [-5.81, 1.16, 25.81], [-1.89, 5.47, 7.03], [-0.0, 4.37, 7.61], [-1.9, 3.28, 9.61], [-1.9, 5.47, 11.61], [-0.0, 4.38, 12.19], [-1.89, 5.47, 13.88], [-0.0, 4.38, 14.44], [-1.89, 3.28, 16.41], [-1.89, 5.47, 18.37], [-0.0, 4.38, 18.93], [-1.89, 5.47, 20.62], [-0.0, 4.38, 21.21], [-1.89, 3.31, 23.16], [-1.88, 5.43, 25.4], [-7.54, 4.37, 25.69], [-2.99, 4.15, 46.73], [-1.65, 6.34, 46.22], [-5.07, 6.0, 45.94], [-4.57, 4.17, 45.78], [-4.91, 2.27, 45.79], [-1.16, 4.39, 45.81], [-7.03, 4.12, 46.32], [-7.17, 0.99, 44.96], [-5.37, 0.84, 44.67], [-1.66, 2.62, 45.07], [-1.51, 0.79, 44.66], [-0.91, 5.28, 44.17], [-3.92, 4.31, 44.08], [-3.32, 0.32, 43.89], [-5.87, 5.92, 43.17], [-5.25, 1.94, 43.02], [-0.75, 0.79, 42.65], [-7.56, 5.42, 42.36], [-0.01, 3.53, 42.32], [-3.78, 5.49, 42.4], [-2.06, 5.22, 41.9], [-2.75, 2.47, 41.73], [-1.01, 2.24, 41.29], [-4.74, 4.16, 41.38], [-4.77, 2.27, 41.28], [-4.07, 0.33, 41.03], [-7.07, 5.75, 40.63], [-6.51, 1.75, 40.48], [-1.45, 0.85, 39.84], [-0.89, 3.41, 39.7], [-3.9, 2.27, 39.29], [-3.19, 0.35, 39.07], [-3.23, 5.03, 39.02], [-6.96, 0.32, 39.04], [-5.22, 0.14, 38.59], [-5.95, 3.93, 38.42], [-4.2, 3.74, 37.97], [-0.36, 5.6, 37.98], [-0.39, 3.71, 37.94], [-7.27, 1.8, 37.71], [-2.7, 0.65, 37.31], [-2.14, 3.22, 37.16], [-4.66, 2.31, 36.52], [-4.1, 4.88, 36.38], [-7.1, 3.74, 35.98], [-6.4, 1.82, 35.75], [-6.43, 6.5, 35.7], [-2.59, 1.79, 35.72], [-0.84, 1.6, 35.28], [-1.58, 5.39, 35.1], [-7.41, 5.2, 34.65], [-3.56, 0.5, 34.67], [-3.6, 5.18, 34.63], [-2.9, 3.26, 34.4], [-5.9, 2.12, 33.99], [-5.34, 4.69, 33.85], [-0.28, 3.78, 33.21], [-7.3, 6.35, 33.07], [-2.73, 5.2, 32.66], [-2.03, 3.26, 32.46], [-2.06, 1.37, 32.36], [-5.79, 3.27, 32.43], [-4.05, 3.05, 31.96], [-4.74, 0.32, 31.74], [-3.0, 0.08, 31.29], [-6.79, 2.01, 31.36], [-6.8, 0.13, 31.34], [-6.04, 4.74, 31.04], [-1.58, 3.54, 30.69], [-0.92, 6.13, 30.54], [-3.51, 5.19, 29.8], [-2.72, 1.15, 29.64], [-5.94, 0.22, 29.47], [-5.33, 4.73, 29.11], [-5.22, 2.92, 28.65], [-1.46, 4.65, 29.1], [-7.26, 4.5, 28.76], [-7.57, 1.6, 27.64], [-5.72, 1.19, 27.84], [-2.03, 3.3, 27.93], [-2.05, 1.36, 27.89], [-1.8, 5.98, 27.69], [-5.28, 5.73, 27.45], [-3.83, 1.42, 27.22]], "relaxed_positions_A": [[-3.79, 2.19, 7.03], [-1.9, 1.09, 7.61], [-3.79, 0.0, 9.61], [-3.79, 2.19, 11.61], [-1.89, 1.09, 12.19], [-3.79, 2.19, 13.88], [-1.89, 1.09, 14.44], [-3.79, 0.0, 16.41], [-3.79, 2.19, 18.37], [-1.89, 1.09, 18.93], [-3.79, 2.19, 20.62], [-1.89, 1.09, 21.19], [-3.78, 6.55, 23.18], [-3.79, 2.22, 25.0], [-1.85, 1.21, 25.68], [-5.68, 5.47, 7.03], [-3.79, 4.37, 7.61], [-5.69, 3.28, 9.61], [-5.69, 5.47, 11.61], [-3.79, 4.38, 12.19], [-5.68, 5.47, 13.88], [-3.79, 4.38, 14.44], [-5.68, 3.28, 16.41], [-5.68, 5.47, 18.37], [-3.79, 4.38, 18.93], [-5.68, 5.47, 20.62], [-3.79, 4.38, 21.18], [-5.69, 3.28, 23.11], [-5.65, 5.39, 25.12], [-3.75, 4.3, 25.53], [0.0, 2.19, 7.03], [-5.69, 1.09, 7.61], [-0.0, 0.0, 9.61], [-0.0, 2.19, 11.61], [-5.68, 1.09, 12.19], [0.0, 2.19, 13.88], [-5.68, 1.09, 14.44], [0.0, 0.0, 16.41], [0.0, 2.19, 18.37], [-5.68, 1.09, 18.93], [0.0, 2.19, 20.62], [-5.69, 1.09, 21.19], [-0.01, 6.56, 23.17], [-0.04, 2.28, 25.04], [-5.82, 1.16, 25.71], [-1.89, 5.47, 7.03], [-0.0, 4.37, 7.61], [-1.9, 3.28, 9.61], [-1.9, 5.47, 11.61], [0.0, 4.38, 12.19], [-1.89, 5.47, 13.88], [0.0, 4.38, 14.44], [-1.89, 3.28, 16.41], [-1.89, 5.47, 18.37], [0.0, 4.38, 18.93], [-1.89, 5.47, 20.62], [-0.0, 4.38, 21.18], [-1.89, 3.31, 23.11], [-1.88, 5.42, 25.27], [-7.54, 4.36, 25.61], [-2.98, 4.14, 46.62], [-1.63, 6.33, 46.11], [-5.05, 5.99, 45.83], [-4.55, 4.16, 45.66], [-4.9, 2.26, 45.68], [-1.15, 4.38, 45.7], [-7.02, 4.11, 46.21], [-7.16, 0.98, 44.85], [-5.36, 0.83, 44.56], [-1.64, 2.61, 44.96], [-1.49, 0.78, 44.55], [-0.89, 5.27, 44.06], [-3.9, 4.3, 43.97], [-3.31, 0.31, 43.77], [-5.85, 5.91, 43.06], [-5.23, 1.93, 42.9], [-0.74, 0.78, 42.54], [-7.54, 5.41, 42.25], [0.0, 3.52, 42.21], [-3.76, 5.48, 42.28], [-2.05, 5.21, 41.79], [-2.74, 2.46, 41.62], [-0.99, 2.23, 41.18], [-4.73, 4.15, 41.27], [-4.76, 2.26, 41.17], [-4.05, 0.32, 40.92], [-7.06, 5.74, 40.52], [-6.49, 1.74, 40.37], [-1.43, 0.84, 39.73], [-0.88, 3.4, 39.59], [-3.88, 2.26, 39.18], [-3.18, 0.34, 38.96], [-3.21, 5.02, 38.91], [-6.95, 0.31, 38.93], [-5.2, 0.13, 38.48], [-5.93, 3.92, 38.31], [-4.19, 3.73, 37.86], [-0.34, 5.59, 37.87], [-0.38, 3.7, 37.83], [-7.25, 1.78, 37.6], [-2.68, 0.64, 37.2], [-2.12, 3.21, 37.05], [-4.64, 2.3, 36.41], [-4.08, 4.87, 36.27], [-7.09, 3.73, 35.86], [-6.38, 1.81, 35.64], [-6.42, 6.49, 35.59], [-2.57, 1.78, 35.61], [-0.83, 1.59, 35.16], [-1.56, 5.38, 34.99], [-7.39, 5.19, 34.54], [-3.55, 0.49, 34.56], [-3.58, 5.17, 34.52], [-2.88, 3.25, 34.29], [-5.89, 2.11, 33.88], [-5.33, 4.67, 33.74], [-0.27, 3.77, 33.1], [-7.29, 6.33, 32.95], [-2.71, 5.19, 32.55], [-2.02, 3.26, 32.33], [-2.05, 1.36, 32.25], [-5.78, 3.27, 32.3], [-4.04, 3.04, 31.86], [-4.73, 0.32, 31.62], [-2.99, 0.08, 31.16], [-6.79, 2.0, 31.25], [-6.79, 0.11, 31.21], [-6.03, 4.73, 30.93], [-1.57, 3.52, 30.57], [-0.91, 6.11, 30.44], [-3.51, 5.17, 29.7], [-2.71, 1.14, 29.52], [-5.95, 0.19, 29.36], [-5.33, 4.72, 28.98], [-5.23, 2.91, 28.54], [-1.47, 4.64, 28.97], [-7.26, 4.49, 28.65], [-7.58, 1.59, 27.56], [-5.71, 1.18, 27.72], [-2.05, 3.29, 27.82], [-2.03, 1.35, 27.76], [-1.81, 5.96, 27.57], [-5.27, 5.72, 27.34], [-3.84, 1.41, 27.1]], "largest_force_eV_per_A": 0.041}, "notes_on_the_results": {"warnings": ["Alone, the slab of Ta₂O₅ has rearranged, moving an atom of O by 1.3 Å, much as in the joined cell. Its bare levels are that slab's, and the work is measured against it."]}, "run_times": ["structure search with the learned potential PET-MAD and D3 (144 atoms): 434 s on 16 vCPUs (AMD EPYC).", "r²SCAN+rVV10 potentials and edges of a bulk crystal in our DFT code, 2 runs (5 to 14 atoms): 5 to 9 s each on 16 vCPUs (AMD EPYC, Intel Xeon).", "HSE06 band edges of a bulk crystal in our DFT code (5 atoms): 34 s on 16 vCPUs (AMD EPYC).", "HSE06 band edges of a bulk crystal in our DFT code (14 atoms): 10 s on 16 vCPUs (AMD EPYC).", "r²SCAN+rVV10 relaxation of a slab in our DFT code, 3 runs (60 to 144 atoms): 67 to 817 s each on 16 vCPUs (AMD EPYC, Intel Xeon).", "r²SCAN+rVV10 single point of a slab in our DFT code, 3 runs (60 to 144 atoms): 26 to 253 s each on 16 vCPUs (AMD EPYC, Intel Xeon)."]}